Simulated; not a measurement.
{"formula": "TlPO4·H2O", "space_group": "P-1", "property": "effective masses", "method": {"name": "r²SCAN without spin–orbit coupling or phonons, as the bare bands' conductivity masses, averaged over each edge's carriers at 300 K", "program": "The DFT code and BoltzTraP2 26.3.1", "known_error": "We have no test on bands as narrow as its holes', whose masses depend strongly on the functional, and whose real carriers often hop as small polarons, while in our tests the electrons' masses of 12 semiconductors were 8% off HSE06's."}, "notes": ["A carrier's mass is the harmonic mean over directions.", "The distance to the next band is the least at one k-point, among the states within 0.1 eV of the edge.", "Coordinates of k are in the reciprocal axes of the conventional cell.", "The remaining notes are on the crystal's structure and ground state.", "The gap in r²SCAN is typically 20 to 30% too narrow, by our tests."], "caution": "Some of these results are doubtful; see the notes after them.", "structure": {"cell": {"a": 5.526, "b": 5.634, "c": 6.636, "alpha": 97.81, "beta": 95.11, "gamma": 106.72}, "sites": [["Tl", "2i", 0.1402, 0.2452, 0.2297], ["H", "2i", 0.42, 0.8696, 0.7851], ["H", "2i", 0.4161, 0.8683, 0.2697], ["P", "2i", 0.2303, 0.3718, 0.7483], ["O", "2i", 0.0584, 0.27, 0.543], ["O", "2i", 0.1467, 0.1644, 0.8856], ["O", "2i", 0.1902, 0.6183, 0.8515], ["O", "2i", 0.4358, 0.0495, 0.2835], ["O", "2i", 0.485, 0.5854, 0.2683]], "relaxed_in": "r²SCAN", "starting_structure": "a guess, made by putting other elements into another crystal's structure, and relaxing or resizing it with learned potentials"}, "values": {"electron_mass_mₑ": 0.55, "electron_masses_by_direction_mₑ": {"at 19° from [01−1]": 0.45, "at 5° from [1−1−1]": 0.6, "at 23° from [111]": 0.64}, "electron_density_of_states_mass_mₑ": 0.54, "effective_density_of_conduction_states_at_300_K_per_cm3": 1e+19, "conduction_bottom_at": "Γ", "distance_to_the_next_conduction_band_eV": 1.1, "hole_mass_mₑ": 4.6, "hole_masses_by_direction_mₑ": {"at 10° from b": 2.6, "at 10° from the normal to the bc plane": 5.9, "at 8° from c": 11}, "hole_density_of_states_mass_mₑ": 7.4, "effective_density_of_valence_states_at_300_K_per_cm3": 5.1e+20, "valence_top_at": "zone-boundary point k = (0.5, 0, −0.5)", "distance_to_the_next_valence_band_eV": 0.06}, "ground_state": {"method": "r²SCAN", "program": "dft", "energy_above_hull_meV_per_atom": 0, "magnetic_order": "none"}, "notes_on_the_results": {"notes": ["HSE06 puts the valence top at zone-boundary point k = (0.5, 0, 0), so the holes' masses may differ from these."]}, "run_times": {"this_property": ["r²SCAN single point with band energies, 5 runs (18 atoms, 48 k-points): from 6 s (bands at 264 k-points) to 14 s (bands at 309 k-points) on 16 vCPUs, summing to 43 s.", "BoltzTraP2, band interpolation and Boltzmann transport (18 atoms, 5 bands, 695 irreducible k-points): 12 s on 4 vCPUs (AMD EPYC).", "Together these used 12 vCPU-minutes."]}}